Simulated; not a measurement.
{"material": "Fd-3m Si(110) on Fd-3m La₂Hf₂O₇(110)", "family": "junctions of semiconductors and insulators", "design": {"substrate": "La2Hf2O7", "film": "Si", "fit": 1}, "method": "One abrupt interface between two stoichiometric slabs in vacuum, at 0 K, with the film strained to the substrate. Indices are on the axes of each space group's standard setting. Each crystal was relaxed beforehand in r²SCAN+rVV10 in VASP. The learned potential PET-MAD ranked its faces and endings, and with D3 chose the arrangement, and but for magnetic metals and some other magnets set the film's thinning and inner displacements and each slab's far face, which DFT holds as they are. r²SCAN+rVV10 in our DFT code (PAW, 480 eV, dipole correction) relaxed up to 6 Å on each side of the interface, and the same atoms of each slab alone, for up to three pairs of endings. The values are those of the pair with the highest work of separation less the cost of its two cuts, which is the potential's less what the bare slabs gain in DFT. Band edges are those of the unstrained bulk crystals in HSE06, plus any spin–orbit shift from r²SCAN in VASP, lined up by the atoms' potentials in each slab's middle, and followed to the interface along any field there.", "check_against_measurements": {"summary": "The valence offsets were compared with published measurements on 103 pairs, whatever face was measured, and the conduction offsets on 40, many of them derived from measured gaps. They were 0.91 and 0.93 eV off (root mean square). Half of the valence offsets were within 0.38 eV, but 19 missed by over 1 eV, and the worst by 3.9 eV. Sorted afterwards, those with a face that is said to be made neutral by a partly filled plane, or with a warning of a field, did no better than predicting no change, and those with a gap of over 6 eV were about 1.2 eV off. The work and the dipole are unchecked. About a fifth of the library was added after this comparison: most of its magnets, ordered alloys and semimetals, every crystal of over 24 atoms, and those with Pr, Nd or a noble gas.", "properties": {"valence offset": {"bar": "missed, with a mean error in a change of 0.92 eV, against a bar of 0.35 and 1.76 for predicting no change", "least_change_taken_as_resolved": "0.95 eV"}, "conduction offset": {"bar": "missed, with a mean error in a change of 0.70 eV, against a bar of 0.35 and 1.42 for predicting no change", "least_change_taken_as_resolved": "0.95 eV"}}}, "known_limit": "Our DFT code often warns that a k-mesh, which is shifted off Γ, lacks the crystal's symmetry. For 107 bulk crystals with that warning, the HSE06 gaps were within 0.1 eV of VASP's. Its effect on the slabs is untested.", "warnings": ["Nothing tests how far the two crystals would react in time, or whether this interface could be grown. Other faces, endings or oxygen contents can give very different values."], "caution": "Some of these results are doubtful; see the notes after them.", "substrate": {"formula": "La2Hf2O7", "space_group": "Fd-3m", "lattice_lengths_A": [10.736, 10.736, 10.736], "face": "(110)", "cells_in_the_ending": 1, "outer_planes_before_relaxing": "O₂, LaHf at 0.3 Å, O₂ at 0.7 Å, La₂Hf₂O₆ at 2.2 Å (the cut goes through a plane of O₄, and leaves it partly filled, with O₂)", "on_the_relaxed_bare_face": "each element's outermost atom lies at a depth of 0.0 Å for O, 0.2 Å for La and 0.3 Å for Hf", "hse06_gap_eV": 5.9, "r2scan_rvv10_gap_without_spin_orbit_coupling_eV": 4.76, "spin_orbit_coupling_included": true, "bare_ionisation_energy_eV": 6.66, "bare_electron_affinity_eV": 0.76}, "film": {"formula": "Si", "space_group": "Fd-3m", "lattice_lengths_A": [5.431, 5.431, 5.431], "face": "(110)", "cells_in_the_ending": 1, "outer_planes_before_relaxing": "Si₂, Si₂ at 1.9 Å", "note": "The lattice lengths are the unstrained crystal's, and the bare levels the strained film's.", "hse06_gap_eV": 1.12, "r2scan_rvv10_gap_without_spin_orbit_coupling_eV": 0.72, "spin_orbit_coupling_included": false, "bare_ionisation_energy_eV": 5.46, "bare_electron_affinity_eV": 4.35}, "fit": "4 cells of Si(110) on 1 of La₂Hf₂O₇(110), with [1-10] along [1-10], in 81.5 Å² and 214 atoms; the film is strained by −1.2% and −1.2% in the plane and +0.8% along its normal", "values": {"valence_offset_eV": 3.26, "conduction_offset_eV": -1.53, "work_of_separation_J_per_m2": 1.34, "shortest_distance_across_A": 1.72, "interface_dipole_eV": 2.06, "alignment": "straddling (type I), with the lower conduction edge in Si and the higher valence edge in Si"}, "standard_errors": {}, "definitions": {"valence_offset_eV": "The film's valence edge less the substrate's.", "conduction_offset_eV": "The film's conduction edge less the substrate's.", "work_of_separation_J_per_m2": "The energy to part the interface into two relaxed slabs, with the film still strained.", "shortest_distance_across_A": "The shortest distance between an atom of the substrate and one of the film.", "interface_dipole_eV": "How far joining raises the film's levels against the substrate's, from where a common vacuum level puts them."}, "search": ["the learned potential PET-MAD, with D3's dispersion, relaxed 32 placings, and has a work of separation of 1.31 J/m² for this one", "La₂Hf₂O₇ ends, before relaxing and in one cell of its face, in O₂, LaHf at 0.3 Å, O₂ at 0.7 Å, La₂Hf₂O₆ at 2.2 Å (the cut goes through a plane of O₄, and leaves it partly filled, with O₂)", "Si ends, before relaxing and in one cell of its face, in Si₂, Si₂ at 1.9 Å", "the far face of Si, away from the interface, is capped with hydrogen, which the count of atoms includes"], "other_endings": [], "bonding": "shortest distance across 1.72 Å (Si–O, the film's atom first); contacts within 1.17 times their covalent radii and 0.7 Å of both atoms' shortest: Si–O 3.7 per nm² at 1.72–1.76 Å, Si–La 6.1 per nm² at 3.25–3.65 Å, Si–Hf 1.2 per nm² at 3.32 Å", "structure": {"cell_A": [[7.592, 0.0, 0.0], [0.0, 10.736, 0.0], [0.0, 0.0, 57.6]], "symbols": "O O La Hf O O La La Hf Hf O O O O O O O O O O La La Hf Hf O O O O La La Hf Hf O O O O O O O O O O La La Hf Hf O O O O La La Hf Hf O O O O O O O O O O La La Hf Hf O O O O La La Hf Hf O O O O O O O O O O La La Hf Hf O O O O La La Hf Hf O O O O O O O O La Hf O O Si Si Si Si Si Si Si Si Si Si Si Si Si Si Si Si Si Si Si Si Si Si Si Si H H Si Si Si Si Si Si Si Si Si Si Si Si Si Si Si Si Si Si Si Si Si Si Si Si H H Si Si Si Si Si Si Si Si Si Si Si Si Si Si Si Si Si Si Si Si Si Si Si Si H H Si Si Si Si Si Si Si Si Si Si Si Si Si Si Si Si Si Si Si Si Si Si Si Si H H", "substrate_atoms": 110, "positions_from_the_learned_potential_A": [[5.9, 8.11, 7.28], [1.69, 8.11, 7.28], [3.79, 9.57, 7.49], [7.59, 9.23, 7.62], [1.48, 0.01, 7.84], [6.12, 0.01, 7.84], [1.92, 6.7, 9.25], [5.67, 6.7, 9.25], [1.8, 1.2, 9.44], [5.79, 1.2, 9.44], [3.79, 8.3, 9.31], [0.0, 5.51, 9.39], [0.0, 2.12, 9.37], [3.8, 0.72, 9.12], [0.0, 8.55, 9.44], [3.8, 5.18, 9.36], [1.58, 10.7, 10.94], [2.26, 2.7, 10.81], [5.34, 2.7, 10.8], [6.01, 10.7, 10.95], [7.59, 4.04, 11.11], [3.8, 9.26, 11.35], [7.59, 9.32, 11.33], [3.79, 4.1, 11.13], [6.01, 8.07, 11.62], [5.35, 5.36, 11.63], [2.24, 5.36, 11.63], [1.58, 8.07, 11.62], [5.69, 1.34, 13.15], [1.9, 1.34, 13.15], [5.69, 6.71, 13.15], [1.9, 6.71, 13.15], [7.59, 2.68, 13.15], [3.8, 10.74, 13.15], [3.8, 7.57, 13.15], [0.0, 5.85, 13.15], [3.8, 3.16, 13.15], [0.0, 10.26, 13.15], [5.35, 5.37, 14.71], [6.03, 8.05, 14.71], [1.56, 8.05, 14.71], [2.24, 5.37, 14.71], [3.8, 9.39, 15.05], [0.0, 4.03, 15.05], [3.8, 4.03, 15.05], [0.0, 9.39, 15.05], [2.24, 2.68, 15.39], [1.56, 10.74, 15.39], [6.03, 10.74, 15.39], [5.35, 2.68, 15.39], [1.9, 6.71, 16.95], [5.69, 6.71, 16.95], [1.9, 1.34, 16.95], [5.69, 1.34, 16.95], [3.8, 8.05, 16.95], [0.0, 5.37, 16.95], [0.0, 2.2, 16.95], [3.8, 0.48, 16.95], [0.0, 8.53, 16.95], [3.8, 4.89, 16.95], [1.56, 0.0, 18.51], [2.24, 2.68, 18.51], [5.35, 2.68, 18.51], [6.03, 0.0, 18.51], [0.0, 4.03, 18.85], [3.8, 9.39, 18.85], [0.0, 9.39, 18.85], [3.8, 4.03, 18.85], [6.03, 8.05, 19.19], [5.35, 5.37, 19.19], [2.24, 5.37, 19.19], [1.56, 8.05, 19.19], [5.65, 1.39, 20.71], [1.91, 1.38, 20.68], [5.71, 6.69, 20.73], [1.89, 6.69, 20.73], [7.59, 2.67, 20.74], [3.78, 10.71, 20.78], [3.8, 7.56, 20.76], [7.59, 5.86, 20.71], [3.77, 3.14, 20.75], [0.05, 10.25, 20.77], [5.36, 5.34, 22.25], [6.04, 8.06, 22.29], [1.57, 8.07, 22.27], [2.22, 5.34, 22.26], [3.82, 9.21, 22.6], [7.57, 4.06, 22.7], [3.79, 4.09, 22.69], [7.59, 9.34, 22.59], [2.26, 2.69, 23.06], [1.55, 10.69, 23.17], [5.97, 10.73, 22.95], [5.31, 2.69, 23.0], [1.98, 6.55, 24.69], [5.61, 6.48, 24.75], [1.83, 1.38, 24.48], [5.73, 1.31, 24.42], [3.86, 8.18, 24.65], [0.01, 5.53, 24.34], [7.57, 2.15, 24.45], [3.76, 0.72, 24.85], [0.1, 8.48, 24.54], [3.79, 5.07, 24.46], [1.18, 0.3, 26.37], [6.13, 10.58, 25.79], [3.97, 9.7, 26.47], [0.0, 9.31, 26.26], [5.93, 8.22, 26.73], [1.88, 8.38, 26.7], [2.28, 3.6, 49.12], [4.18, 4.94, 49.12], [4.17, 0.9, 47.2], [2.28, 2.26, 47.2], [2.27, 3.58, 45.27], [4.17, 4.93, 45.27], [4.17, 0.89, 43.34], [2.27, 2.25, 43.34], [2.27, 3.58, 41.41], [4.17, 4.93, 41.41], [4.17, 0.89, 39.47], [2.27, 2.25, 39.47], [2.27, 3.58, 37.54], [4.17, 4.93, 37.54], [4.17, 0.89, 35.6], [2.27, 2.25, 35.6], [2.27, 3.58, 33.67], [4.17, 4.93, 33.67], [4.16, 0.9, 31.77], [2.25, 2.24, 31.74], [2.24, 3.59, 29.83], [4.13, 4.93, 29.81], [4.4, 1.52, 28.4], [2.51, 2.67, 27.7], [2.28, 2.7, 50.32], [4.18, 5.83, 50.32], [2.28, 8.96, 49.12], [4.18, 10.31, 49.12], [4.17, 6.27, 47.2], [2.28, 7.63, 47.2], [2.27, 8.95, 45.27], [4.17, 10.3, 45.27], [4.17, 6.26, 43.34], [2.27, 7.62, 43.34], [2.27, 8.95, 41.41], [4.17, 10.3, 41.41], [4.17, 6.26, 39.47], [2.27, 7.62, 39.47], [2.27, 8.95, 37.54], [4.17, 10.3, 37.54], [4.17, 6.26, 35.6], [2.27, 7.62, 35.6], [2.27, 8.95, 33.67], [4.17, 10.3, 33.67], [4.21, 6.27, 31.73], [2.29, 7.61, 31.75], [2.29, 8.98, 29.85], [4.22, 10.35, 29.82], [4.0, 6.07, 27.79], [2.07, 7.4, 28.11], [2.28, 8.07, 50.32], [4.18, 0.46, 50.32], [6.07, 3.6, 49.12], [0.38, 4.94, 49.12], [0.38, 0.9, 47.2], [6.07, 2.26, 47.2], [6.07, 3.58, 45.27], [0.38, 4.93, 45.27], [0.37, 0.89, 43.34], [6.07, 2.25, 43.34], [6.07, 3.58, 41.41], [0.37, 4.93, 41.41], [0.37, 0.89, 39.47], [6.07, 2.25, 39.47], [6.07, 3.58, 37.54], [0.37, 4.93, 37.54], [0.37, 0.89, 35.6], [6.07, 2.25, 35.6], [6.07, 3.58, 33.67], [0.37, 4.93, 33.67], [0.35, 0.89, 31.7], [6.04, 2.25, 31.71], [5.98, 3.46, 29.69], [0.3, 4.85, 29.85], [0.73, 1.2, 27.82], [6.29, 2.47, 27.49], [6.08, 2.7, 50.32], [0.38, 5.83, 50.32], [6.07, 8.96, 49.12], [0.38, 10.31, 49.12], [0.38, 6.27, 47.2], [6.07, 7.63, 47.2], [6.07, 8.95, 45.27], [0.38, 10.3, 45.27], [0.37, 6.26, 43.34], [6.07, 7.62, 43.34], [6.07, 8.95, 41.41], [0.37, 10.3, 41.41], [0.37, 6.26, 39.47], [6.07, 7.62, 39.47], [6.07, 8.95, 37.54], [0.37, 10.3, 37.54], [0.37, 6.26, 35.6], [6.07, 7.62, 35.6], [6.07, 8.95, 33.67], [0.37, 10.3, 33.67], [0.38, 6.25, 31.73], [6.1, 7.65, 31.74], [6.11, 8.99, 29.82], [0.44, 10.38, 29.69], [0.25, 5.97, 27.84], [5.94, 7.29, 28.18], [6.08, 8.07, 50.32], [0.38, 0.46, 50.32]], "relaxed_positions_A": [[5.9, 8.11, 7.28], [1.69, 8.11, 7.28], [3.79, 9.57, 7.49], [7.59, 9.23, 7.62], [1.48, 0.01, 7.84], [6.12, 0.01, 7.84], [1.92, 6.7, 9.25], [5.67, 6.7, 9.25], [1.8, 1.2, 9.44], [5.79, 1.2, 9.44], [3.79, 8.3, 9.31], [0.0, 5.51, 9.39], [0.0, 2.12, 9.37], [3.8, 0.72, 9.12], [0.0, 8.55, 9.44], [3.8, 5.18, 9.36], [1.58, 10.7, 10.94], [2.26, 2.7, 10.81], [5.34, 2.7, 10.8], [6.01, 10.7, 10.95], [7.59, 4.04, 11.11], [3.8, 9.26, 11.35], [7.59, 9.32, 11.33], [3.79, 4.1, 11.13], [6.01, 8.07, 11.62], [5.35, 5.36, 11.63], [2.24, 5.36, 11.63], [1.58, 8.07, 11.62], [5.69, 1.34, 13.15], [1.9, 1.34, 13.15], [5.69, 6.71, 13.15], [1.9, 6.71, 13.15], [7.59, 2.68, 13.15], [3.8, 10.74, 13.15], [3.8, 7.57, 13.15], [0.0, 5.85, 13.15], [3.8, 3.16, 13.15], [0.0, 10.26, 13.15], [5.35, 5.37, 14.71], [6.03, 8.05, 14.71], [1.56, 8.05, 14.71], [2.24, 5.37, 14.71], [3.8, 9.39, 15.05], [0.0, 4.03, 15.05], [3.8, 4.03, 15.05], [0.0, 9.39, 15.05], [2.24, 2.68, 15.39], [1.56, 10.74, 15.39], [6.03, 10.74, 15.39], [5.35, 2.68, 15.39], [1.9, 6.71, 16.95], [5.69, 6.71, 16.95], [1.9, 1.34, 16.95], [5.69, 1.34, 16.95], [3.8, 8.05, 16.95], [0.0, 5.37, 16.95], [0.0, 2.2, 16.95], [3.8, 0.48, 16.95], [0.0, 8.53, 16.95], [3.8, 4.89, 16.95], [1.56, 0.0, 18.51], [2.24, 2.68, 18.51], [5.35, 2.68, 18.51], [6.03, 0.0, 18.51], [0.0, 4.03, 18.85], [3.8, 9.39, 18.85], [0.0, 9.39, 18.85], [3.8, 4.03, 18.85], [6.03, 8.05, 19.19], [5.35, 5.37, 19.19], [2.24, 5.37, 19.19], [1.56, 8.05, 19.19], [5.66, 1.38, 20.74], [1.91, 1.37, 20.72], [5.71, 6.69, 20.74], [1.89, 6.69, 20.74], [7.59, 2.67, 20.74], [3.78, 10.71, 20.78], [3.8, 7.56, 20.76], [7.59, 5.86, 20.7], [3.77, 3.14, 20.75], [0.03, 10.25, 20.77], [5.37, 5.33, 22.25], [6.04, 8.06, 22.29], [1.57, 8.08, 22.27], [2.22, 5.33, 22.24], [3.81, 9.21, 22.62], [7.58, 4.06, 22.71], [3.79, 4.1, 22.69], [7.59, 9.33, 22.6], [2.26, 2.69, 23.06], [1.55, 10.71, 23.14], [5.98, 10.73, 22.96], [5.31, 2.69, 22.99], [1.98, 6.54, 24.77], [5.62, 6.49, 24.78], [1.82, 1.38, 24.48], [5.73, 1.31, 24.42], [3.85, 8.19, 24.67], [0.02, 5.56, 24.32], [7.56, 2.15, 24.45], [3.75, 0.68, 24.81], [0.1, 8.52, 24.56], [3.79, 5.08, 24.46], [1.19, 0.3, 26.36], [6.14, 10.62, 25.82], [3.94, 9.7, 26.46], [-0.02, 9.32, 26.29], [5.9, 8.24, 26.74], [1.86, 8.39, 26.72], [2.28, 3.59, 49.13], [4.18, 4.93, 49.13], [4.17, 0.89, 47.2], [2.28, 2.25, 47.21], [2.27, 3.57, 45.28], [4.17, 4.93, 45.28], [4.17, 0.89, 43.35], [2.27, 2.24, 43.35], [2.27, 3.57, 41.42], [4.17, 4.93, 41.42], [4.17, 0.89, 39.48], [2.27, 2.24, 39.48], [2.27, 3.57, 37.55], [4.17, 4.93, 37.55], [4.17, 0.89, 35.61], [2.27, 2.24, 35.61], [2.27, 3.57, 33.68], [4.17, 4.93, 33.68], [4.16, 0.92, 31.8], [2.25, 2.24, 31.73], [2.26, 3.57, 29.82], [4.11, 4.95, 29.81], [4.44, 1.51, 28.42], [2.56, 2.68, 27.63], [2.28, 2.69, 50.33], [4.18, 5.82, 50.33], [2.28, 8.96, 49.13], [4.18, 10.3, 49.13], [4.17, 6.26, 47.2], [2.28, 7.62, 47.21], [2.27, 8.94, 45.28], [4.17, 10.29, 45.28], [4.17, 6.25, 43.35], [2.27, 7.61, 43.35], [2.27, 8.94, 41.42], [4.17, 10.29, 41.42], [4.17, 6.25, 39.48], [2.27, 7.61, 39.48], [2.27, 8.94, 37.55], [4.17, 10.29, 37.55], [4.17, 6.25, 35.61], [2.27, 7.61, 35.61], [2.27, 8.94, 33.68], [4.17, 10.29, 33.68], [4.2, 6.26, 31.74], [2.29, 7.6, 31.75], [2.29, 8.98, 29.85], [4.23, 10.34, 29.84], [4.01, 6.06, 27.76], [2.1, 7.42, 28.12], [2.28, 8.06, 50.33], [4.18, 0.45, 50.33], [6.07, 3.59, 49.13], [0.38, 4.93, 49.13], [0.38, 0.89, 47.2], [6.07, 2.25, 47.21], [6.07, 3.57, 45.28], [0.38, 4.93, 45.28], [0.37, 0.89, 43.35], [6.07, 2.24, 43.35], [6.06, 3.57, 41.42], [0.37, 4.93, 41.42], [0.37, 0.89, 39.48], [6.07, 2.24, 39.48], [6.06, 3.57, 37.55], [0.37, 4.93, 37.55], [0.37, 0.89, 35.61], [6.07, 2.24, 35.61], [6.06, 3.57, 33.68], [0.37, 4.93, 33.68], [0.36, 0.89, 31.7], [6.06, 2.26, 31.72], [5.95, 3.49, 29.71], [0.3, 4.84, 29.79], [0.77, 1.19, 27.82], [6.31, 2.45, 27.48], [6.08, 2.69, 50.33], [0.38, 5.82, 50.33], [6.07, 8.96, 49.13], [0.38, 10.3, 49.13], [0.38, 6.26, 47.2], [6.07, 7.62, 47.21], [6.07, 8.94, 45.28], [0.38, 10.29, 45.28], [0.37, 6.25, 43.35], [6.07, 7.61, 43.35], [6.06, 8.94, 41.42], [0.37, 10.29, 41.42], [0.37, 6.25, 39.48], [6.07, 7.61, 39.48], [6.06, 8.94, 37.55], [0.37, 10.29, 37.55], [0.37, 6.25, 35.61], [6.07, 7.61, 35.61], [6.06, 8.94, 33.68], [0.37, 10.29, 33.68], [0.37, 6.22, 31.72], [6.1, 7.63, 31.75], [6.13, 8.97, 29.82], [0.44, 10.38, 29.67], [0.26, 6.0, 27.8], [5.93, 7.31, 28.18], [6.08, 8.06, 50.33], [0.38, 0.45, 50.33]], "largest_force_eV_per_A": 0.055}, "notes_on_the_results": {"warnings": ["La₂Hf₂O₇'s bare levels, and so the dipole, are those of its partly filled plane, and may be far from a real surface's. So may the line-up, where the crystals hardly bond.", "Alone, the slab of Si has states deep in its gap, as a face that isn't fully reconstructed does. Its bare levels, the dipole and the work may therefore be far from a real surface's, and so may the line-up where the crystals hardly bond."]}, "run_times": ["structure search with the learned potential PET-MAD and D3 (214 atoms): 612 s on 16 vCPUs (Intel Xeon).", "r²SCAN+rVV10 potentials and edges of a bulk crystal in our DFT code, 2 runs (2 to 22 atoms): 5 to 9 s each on 16 vCPUs (AMD EPYC, Intel Xeon).", "HSE06 band edges of a bulk crystal in our DFT code (22 atoms): 20 s on 60 vCPUs (AMD EPYC).", "HSE06 band edges of a bulk crystal in our DFT code (2 atoms): 6 s on 16 vCPUs (Intel Xeon).", "r²SCAN+rVV10 relaxation of a slab in our DFT code, 3 runs (104 to 214 atoms): 74 to 496 s each on 16 vCPUs (AMD EPYC).", "r²SCAN+rVV10 single point of a slab in our DFT code, 3 runs (104 to 214 atoms): 33 to 271 s each on 16 vCPUs (AMD EPYC, Intel Xeon)."]}